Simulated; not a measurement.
{"series": "Pairs of an interstitial N with a defect between the sites in 4H-SiC, at the charge -1", "what_changes": "the partner", "about": "These values are gathered from the members' own records, and the series may have further members that aren't given here. A pair of members is compared in the methods that have both. The methods disagree on it if two put it in opposite orders, each by more than any stated margin, and it's otherwise too close to tell if one is within that margin. Signs are counted likewise. A percentage is null where the mean size is within the margin. Agreement between methods doesn't show that they're right.", "quantities": [{"quantity": "the relaxation volume with the Fermi level tied to the valence band's edge, in Å³", "methods_and_checks": ["Plane-wave PAW DFT, from supercells' stresses, with each method on its own lattice. Against measurements, and as a share of their mean size, HSE06 missed the volumes of 12 dopants in Si, Ge, GaAs and diamond by 20% on average, the pressure shifts of 16 levels in Si, Ge, GaAs and InP by 19%, and the traceless dipoles of 6 defects in Si and diamond by 26%, with every clear sign right. Most of those levels' shifts are largely the band's own. No other host was checked, and so no oxide or nitride."], "members": [{"member": "an interstitial C", "HSE06": 19.4, "DD-r²SCAN": 19.7, "r²SCAN": 19.9}, {"member": "an interstitial O", "HSE06": 16.8, "DD-r²SCAN": 17.0, "r²SCAN": 17.3}], "agreement": {"margin": 0.7, "all methods": {"on_each_member's_sign": {"agree": 2, "disagree": 0}, "on_each_pair's_order": {"agree": 1, "disagree": 0}}, "DD-r²SCAN against HSE06": {"on_each_member's_sign": {"agree": 2, "disagree": 0}, "on_each_pair's_order": {"agree": 1, "disagree": 0}, "mean_difference": 0.25, "mean_absolute_difference_as_percent_of_the_mean_size": 1.4, "mean_absolute_difference_in_changes_between_members_as_percent_of_their_mean_size": 3.8}, "r²SCAN against HSE06": {"on_each_member's_sign": {"agree": 2, "disagree": 0}, "on_each_pair's_order": {"agree": 1, "disagree": 0}, "mean_difference": 0.5, "mean_absolute_difference_as_percent_of_the_mean_size": 2.8, "mean_absolute_difference_in_changes_between_members_as_percent_of_their_mean_size": 0.0}}}]}